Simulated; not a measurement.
{"property": "segregation of a dopant, solute or vacancy to a planar fault", "host": "Cu", "host_structure": "fcc", "fault": "top of the slip by 1/2[1 -1 0] on (1 1 0)", "guest": "Os on a site of Cu", "series": ["Guests on sites of Cu at the top of the slip by 1/2[1 -1 0] on (1 1 0) in fcc Cu"], "definition": "A segregation energy is that of the cell with the guest at a site, less that with it at the reference, 10.8 Å from the fault's middle. A negative one means that the fault binds the guest. The crystal has slipped by 0.50 of the vector, where its energy is highest, so a negative one lowers the barrier to slip.", "method": "r²SCAN, with plane waves and PAW, in a fixed periodic cell of 136 sites, in which the faults lie 22 Å apart and the guest 8.8 Å from its images. The learned potential PET-MAD, which knows no charge, relaxed 15 starts, with the guest or its neighbours pushed off each site. r²SCAN relaxed every atom, from each ideal site, keeping each start's symmetry, with each atomic plane's centre held sideways. The plane waves faded out smoothly about a cutoff of 540 eV, with Gaussian smearing of 0.2 eV, and energies are taken to zero width. It was relaxed on 4×4×1 k-points, and its energy is on 7×7×2. The DFT code's search for lower electronic states ran on each final structure, on the coarser mesh, and included magnetic ones. PBEsol and RPBE repeated the main sites as single points on r²SCAN's structures, at 360 and 360 eV. The structures were scaled by 0.997 for PBEsol and 1.027 for RPBE, which brings the pure host to that functional's own volume. There is no spin–orbit coupling, and no vibration or temperature. Neighbours are listed out to 3.08 Å, or to 1.22 times the nearest one's distance if that is more.", "known_errors": "These segregation energies haven't been checked against measurements. Wider or longer cells, or denser k-meshes, moved the energies of ten substitutional solutes in nonmagnetic elemental metals by 0.005 eV (5%) on average, and at most by 0.02. Larger cells weren't tried in compounds. A search with three times the starts and no symmetry changed one of 13 cases drawn at random, none of them an interstitial, by over 0.01 eV. That was Ni in TiN, by 0.06, which can leave its site in several directions. A metal's expansion is an estimate, corrected by the finer mesh's stress and a guessed stiffness, and can differ by 0.05 Å from its relaxed structure's.", "segregation_energy_on_the_site_nearest_the_fault's_middle_eV": {"r2SCAN": 0.295, "PBEsol": 0.303, "RPBE": 0.3}, "agreement": "The methods agree on the sign. They span 0.008, or 3% of their mean size.", "lowest_site_near_the_fault": {"height_ang": -3.21, "segregation_energy_eV": {"r2SCAN": 0.018, "PBEsol": 0.015, "RPBE": 0.019}}, "sites": [{"height_ang": -0.75, "segregation_energy_eV": {"r2SCAN": 0.295, "PBEsol": 0.303, "RPBE": 0.3}, "r2SCAN": {"without_the_guest": {"neighbours_ang": "2 Cu at 2.328, 1 Cu at 2.465, 4 Cu at 2.476, 2 Cu at 2.528, 2 Cu at 2.932", "bader_charge_e": -0.02}, "neighbours_ang": "2 Cu at 2.399, 4 Cu at 2.547, 2 Cu at 2.578, 1 Cu at 2.588, 2 Cu at 2.793", "move_off_the_site_ang": 0.13, "bader_charge_e": -0.37, "segregation_on_the_coarser_mesh_eV": 0.326}}, {"height_ang": -1.9, "segregation_energy_eV": {"r2SCAN": 0.027, "PBEsol": 0.022, "RPBE": 0.035}, "r2SCAN": {"without_the_guest": {"neighbours_ang": "4 Cu at 2.476, 2 Cu at 2.528, 4 Cu at 2.551, 1 Cu at 2.557, 2 Cu at 2.932", "bader_charge_e": 0.01}, "neighbours_ang": "4 Cu at 2.529, 2 Cu at 2.546, 4 Cu at 2.583, 1 Cu at 2.599, 2 Cu at 2.861", "move_off_the_site_ang": 0.04, "bader_charge_e": -0.41, "segregation_on_the_coarser_mesh_eV": 0.025}}, {"height_ang": -3.21, "segregation_energy_eV": {"r2SCAN": 0.018, "PBEsol": 0.015, "RPBE": 0.019}, "r2SCAN": {"without_the_guest": {"neighbours_ang": "1 Cu at 2.465, 1 Cu at 2.514, 4 Cu at 2.520, 2 Cu at 2.528, 4 Cu at 2.551", "bader_charge_e": 0.0}, "neighbours_ang": "1 Cu at 2.522, 6 Cu at 2.552, 3 Cu at 2.565, 2 Cu at 2.567", "move_off_the_site_ang": 0.01, "bader_charge_e": -0.42, "segregation_on_the_coarser_mesh_eV": 0.018}}, {"height_ang": -9.52, "segregation_energy_eV": {"r2SCAN": 0.013}, "r2SCAN": {"without_the_guest": {"neighbours_ang": "12 Cu at 2.529", "bader_charge_e": 0.0}, "neighbours_ang": "10 Cu at 2.555, 2 Cu at 2.561", "move_off_the_site_ang": 0.0, "bader_charge_e": -0.42, "segregation_on_the_coarser_mesh_eV": -0.001}}, {"height_ang": 10.78, "role": "the reference", "stands_at_eV": 0.0, "r2SCAN": {"without_the_guest": {"neighbours_ang": "12 Cu at 2.529", "bader_charge_e": 0.0}, "neighbours_ang": "10 Cu at 2.555, 2 Cu at 2.562", "move_off_the_site_ang": 0.0, "bader_charge_e": -0.42}}], "relaxation_volume_at_the_reference_from_the_cell's_pressure_r2SCAN_ang3": 3.6, "clean_fault_r2SCAN": {"energy_mJ_per_m2": 772, "expansion_along_the_normal_ang": 0.07, "volume_for_each_site_ang3": 11.47}, "perfect_crystal_r2SCAN": {"space_group": "Fm-3m (225)", "unstrained_cell_to_which_the_indices_refer": {"a_ang": 3.576, "b_ang": 3.576, "c_ang": 3.576, "alpha": 90.0, "beta": 90.0, "gamma": 90.0}, "bulk_modulus_at_fixed_shape_and_sites_GPa": 162}, "structures_r2SCAN": {"about": "The atoms are those nearest the guest, in Å from it, with z along the fault's normal.", "cell_ang": [[5.057, -7.151, 0.0], [5.057, 7.151, 0.0], [0.0, -1.788, 21.56]], "at_a_height_of_-0.75_ang": ["Os 0.000 0.000 0.000", "Cu 0.000 -1.913 1.448", "Cu 0.000 1.914 1.448", "Cu -1.270 -1.785 -1.297", "Cu 1.270 -1.785 -1.297", "Cu 1.271 1.793 -1.290", "Cu -1.271 1.793 -1.290", "Cu 2.574 0.003 -0.147", "Cu -2.574 0.003 -0.147", "Cu 0.000 0.006 -2.588", "Cu 1.237 0.003 2.505", "Cu -1.237 0.003 2.505", "Cu -2.496 -1.783 1.357", "Cu 2.496 -1.783 1.357", "Cu 2.496 1.792 1.354", "Cu -2.496 1.792 1.354", "Cu 0.000 -3.578 -0.159", "Cu 0.000 3.587 -0.152", "Cu 2.536 0.004 -2.611", "Cu -2.536 0.004 -2.611", "Cu 0.000 -1.801 3.859", "Cu 0.000 1.808 3.858", "Cu 2.530 3.581 -0.137", "Cu -2.530 3.581 -0.137", "Cu 3.797 1.798 -1.306", "Cu -3.797 1.798 -1.306", "Cu 0.000 -3.569 -2.616", "Cu -1.264 -1.781 -3.851", "Cu 1.264 -1.781 -3.851", "Cu 0.000 3.576 -2.611"], "at_the_reference": ["Os 0.000 0.000 0.000", "Cu 2.554 0.000 0.000", "Cu -2.554 0.000 0.000", "Cu 1.277 -1.804 -1.281", "Cu 1.277 1.804 1.281", "Cu -1.277 -1.804 -1.281", "Cu -1.277 1.804 1.281", "Cu 1.277 -1.806 1.281", "Cu 1.277 1.806 -1.281", "Cu -1.277 -1.806 1.281", "Cu -1.277 1.806 -1.281", "Cu 0.000 0.002 -2.562", "Cu 0.000 -0.002 2.562", "Cu 0.000 3.575 0.001", "Cu 0.000 -3.575 -0.001", "Cu 2.535 0.000 -2.538", "Cu 2.535 0.000 2.538", "Cu -2.535 0.000 -2.538", "Cu -2.535 0.000 2.538", "Cu -2.528 -3.576 0.000", "Cu -2.528 3.576 0.000", "Cu 3.797 -1.793 1.270", "Cu 3.797 1.793 -1.270", "Cu -3.797 -1.793 1.270", "Cu -3.797 1.793 -1.270", "Cu 0.000 -3.580 2.539", "Cu 0.000 3.580 -2.539", "Cu 0.000 3.580 2.540", "Cu 0.000 -3.580 -2.540", "Cu 1.264 -1.788 -3.807"]}, "run_times": ["r²SCAN relaxation of the perfect crystal, in the DFT code (1 atoms): 12 s on 8 vCPUs (AMD EPYC).", "r²SCAN single points of the perfect crystal, in the DFT code (17 atoms): 338 s on 8 vCPUs (AMD EPYC).", "r²SCAN relaxations and single points along a slip, in the DFT code (17 atoms): 1,095 s on 16 vCPUs (AMD EPYC).", "a search of a guest's sites and forms on the learned potential PET-MAD (136 atoms): 53 s on 16 vCPUs (AMD EPYC).", "r²SCAN runs of the wide cell without a guest, in the DFT code, 2 runs (136 atoms): 363 to 1,100 s each on 16 vCPUs (AMD EPYC 9755, Intel Xeon).", "r²SCAN relaxation and single point of a guest at one site, in the DFT code, 5 runs (136 atoms): 1,863 to 4,108 s each on 16 vCPUs (AMD EPYC 9755, Intel Xeon, Intel Xeon 6975P-C).", "PBEsol search for the perfect crystal's volume, in the DFT code (1 atoms): 4 s on 8 vCPUs (AMD EPYC).", "PBEsol single points on r²SCAN's structures, in the DFT code, 4 runs (136 atoms): 727 to 1,412 s each on 16 vCPUs (AMD EPYC, AMD EPYC 9755, Intel Xeon).", "RPBE search for the perfect crystal's volume, in the DFT code (1 atoms): 6 s on 8 vCPUs (AMD EPYC).", "RPBE single points on r²SCAN's structures, in the DFT code, 4 runs (136 atoms): 567 to 1,228 s each on 16 vCPUs (AMD EPYC 9755, Intel Xeon 6975P-C)."]}